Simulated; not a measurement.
{"reaction": "SiHF3 + SiH4 → SiH2F2 + SiH3F", "what": "Exchange of ligands in the gas: F on Si changes places with H on the Si of SiH4.", "about": "One reaction of two uncharged molecules in the gas. The first is a precursor for atomic layer or chemical vapour deposition, a fragment of one or the product of its earlier exchanges, and the other a co-reactant, etchant, by-product or radical that it may meet. Such reactions run where doses overlap, and are only analogues of those on a surface. The reaction was listed by rule, so the same pair may react faster in another way, and its molecules may never have been made. Each is taken as a monomer, though some, such as BH3 and many of Al's, dimerise. Formulas show which atoms are joined, and no multiple bonds.", "method": {"program": "PySCF 2.15.1, in Gaussian basis sets with density fitting. Elements beyond Kr have scalar-relativistic core potentials, and lighter ones no relativity.", "search": "The learned potential OrbMol-v2 searched each molecule's shapes, conformers and spins. It sought the path from random guesses with the bonds half made, and by drawing the free molecules together, and followed each saddle down on both sides. Isomers of one complex are taken to interconvert freely.", "structures": "The lowest few forms of each molecule and the lowest path's saddles were relaxed in ωB97X-D3(BJ), in def2-TZVP with def2-SVP on C and H. So were that path's intermediates, and the reactants' complex and the deepest one where the potential binds them by over 34 kJ/mol, in one whole spin. That functional also gave the harmonic vibrations (by finite differences), the dipoles, the Mayer bond orders and the Hirshfeld charges, whose free atoms are spherical, spin-restricted Hartree–Fock ones.", "energies": "Single points on those structures in def2-TZVPD, with no counterpoise correction. ωB97M-V is the main method, and each molecule has the spin that is lowest in it. Open shells are unrestricted, and so is a singlet saddle, pair's complex or molecule with a partly filled d shell, where ωB97X-D3(BJ) finds that lower. Those states were tested for stability only in that functional, from which the others start. The d⁰ molecules of Cr, Ru and Os were tested too, unless a doubt says otherwise, but are taken as open shells only where all four functionals prefer that by 8 kJ/mol or more, since exact exchange favours it. Other singlet molecules are restricted and untested. r²SCAN has no exact exchange, and usually puts barriers too low. Spin–orbit coupling is left out, but for the levels of free O, OH and halogen atoms, which are from separate first-order PBE0 runs in our DFT code.", "CCSD(T)": "On restricted Hartree–Fock orbitals with a frozen core, in def2-TZVPP, plus MP2's change on going to def2-QZVPP. It isn't extrapolated to a complete basis. Transition metals' outer s and p shells, and the d shells of Ga to Br and In to I, are correlated in these valence bases with no counterpoise correction, which overbinds their saddles and complexes (by up to 26 kJ/mol, or 39%, in a few tests in MP2).", "thermal_terms": "Ideal gases at 1 bar, of rigid rotors with unscaled harmonic vibrations, each in one conformer. The entropy of modes under about 100 cm⁻¹ is damped by Grimme's formula. All the methods share these terms.", "rates": "Transition-state theory from the free reactants over each saddle, with Eckart's tunnelling. That is in series with their meeting, as hard spheres 5 Å across, and with the products' parting, by detailed balance with such a meeting (or for a single product, with its falling apart at kT/h). They're forward rates, in the limit of high pressure, with any complex in a steady state. An error of 10 kJ/mol changes one eightfold at 300 °C. The shared entropies' error can be tenfold too, and isn't in the spread."}, "known_errors": ["Against measurements on small molecules, ωB97M-V missed three of our five marks. Its reaction enthalpies are off by 7 kJ/mol on average (8%) in 27 cases with no transition metal, which passed, and by 20 (24%) in 14 with one, which missed. Its 16 rates of abstraction are off threefold on average, which passed. Its 12 other rates are off twentyfold, and their changes between like cases by 106%, which missed. The worst are its only two of transition metals: Ti(NMe2)4 with NH3 is ten million times too slow, for no known reason, and Fe(CO)4 with H2, which changes spin, 20,000 times too fast. Its 20 activation energies are off by 7 kJ/mol (42%), which missed. In that order CCSD(T), which lacks that Ti case, is off by 6%, 16%, elevenfold, eightfold and 21%. Four more cases have no calculated rate. Nearly all the rates are of silanes and germanes, and none is of Mo, W, Ru, Rh or Ir, nor of an exchange between centres, a silylation, an addition to an oxo or a transfer of O.", "In 47 random cases with a rate, most of them small, a separate search from other random starts gave one over ten times higher in 1 (2%), by 300,000 times, and over ten times lower in 2.", "DFT refines only the potential's lowest saddle for a stage, unless that fails. "], "molecules": {"SiHF3": {"spin": "singlet", "reacting_bonds": ["Si–F 1.58 Å, order 1.16"], "charges_e": ["Si +0.61"], "dipole_D": 1.33, "symmetry_number": 3}, "SiH4": {"spin": "singlet", "reacting_bonds": ["Si–H 1.48 Å, order 0.96"], "charges_e": ["Si +0.29"], "dipole_D": 0.0, "symmetry_number": 12}, "SiH2F2": {"spin": "singlet", "reacting_bonds": ["Si–H 1.47 Å, order 0.95"], "charges_e": ["Si +0.53"], "dipole_D": 1.51, "symmetry_number": 2}, "SiH3F": {"spin": "singlet", "reacting_bonds": ["Si–F 1.61 Å, order 1.06"], "charges_e": ["Si +0.43"], "dipole_D": 1.32, "symmetry_number": 3}}, "reaction_enthalpy_at_298_K_kJ_mol": {"ωB97M-V": 35.6, "PW6B95-D3(BJ)": 35.2, "PBE0-D3(BJ)": 36.5, "r²SCAN-D4": 39.1, "CCSD(T)": 36.8, "range": "3.9 kJ/mol, 11% of their mean size", "signs": "agree"}, "of_which_zero_point_kJ_mol": 3.1, "reaction_entropy_at_298_K_J_mol_K": 18.3, "ωB97M-V_reaction_free_energy_at_1_bar_kJ_mol": {"100 °C": 28.8, "200 °C": 27.1, "300 °C": 25.5, "400 °C": 23.8}, "paths": [{"whole_spin": "singlet", "tries": 192, "path": "The lowest found. A lower one may exist.", "stages": [{"saddle_between": "the reactants' complex and the products' complex, by descents in DFT", "imaginary_mode_cm-1": "270i", "enthalpy_over_the_free_reactants_at_298_K_kJ_mol": {"ωB97M-V": 172.7, "PW6B95-D3(BJ)": 165.9, "PBE0-D3(BJ)": 167.0, "r²SCAN-D4": 167.5, "CCSD(T)": 187.8, "range": "21.9 kJ/mol, 13% of their mean size", "signs": "agree"}, "of_which_zero_point_kJ_mol": 7.9, "entropy_at_298_K_J_mol_K": -130.3, "parting": ["Si–F 1.84 Å, order 0.58", "Si–H 1.68 Å, order 0.46"], "forming": ["Si–H 1.61 Å, order 0.51", "Si–F 1.89 Å, order 0.51"], "other_bonds_between_the_two": ["Si–Si 2.77 Å, order 0.22"], "charge_on_the_first_reactants_atoms_e": -0.12, "structure_Å": "F 0.00 0.00 0.00; Si -1.40 -0.56 0.49; H -2.15 0.20 1.50; F -2.32 -0.30 -0.80; F -0.58 -1.47 1.87; Si -0.75 -3.19 1.10; H -1.41 -4.16 0.17; H 0.68 -3.21 0.74; H -1.60 -2.12 0.12; H -1.17 -3.66 2.44"}]}], "rates": {"°C": [100, 200, 300, 400], "log10_rate_constant_cm3_per_molecule_and_s": {"ωB97M-V": [-37.4, -32.2, -28.7, -26.3], "PW6B95-D3(BJ)": [-36.5, -31.4, -28.1, -25.8], "PBE0-D3(BJ)": [-36.6, -31.6, -28.2, -25.9], "r²SCAN-D4": [-36.7, -31.6, -28.3, -25.9], "CCSD(T)": [-39.5, -33.8, -30.1, -27.5], "range": [3.0, 2.4, 2.0, 1.7]}, "ωB97M-V_log10_chance_per_collision": [-28.1, -22.9, -19.5, -17.1], "ωB97M-V_limited_at_300_°C_by": "a saddle", "ωB97M-V_tunnelling_factor_at_the_highest_saddle": [1.0, 1.0, 1.0, 1.0]}, "run_times": ["search over shapes, conformers and spins, with the learned potential OrbMol-v2, 4 runs (5 atoms): 12 to 14 s each on 4 vCPUs (AMD EPYC, Intel Xeon).", "ωB97X-D3(BJ) relaxations and vibrations, and single points in four functionals, in PySCF, 4 runs (5 atoms): 24 to 61 s each on 4 vCPUs (AMD EPYC).", "search for a reaction's path, with the learned potential OrbMol-v2, 2 runs (10 atoms): 187 to 324 s each on 16 vCPUs (AMD EPYC).", "ωB97X-D3(BJ) saddle search and vibrations, and single points in four functionals, in PySCF (10 atoms): 447 s on 8 vCPUs (AMD EPYC).", "CCSD(T) in a triple-zeta basis, and MP2 in that and a quadruple-zeta one, in PySCF (10 atoms): 502 s on 8 vCPUs (AMD EPYC).", "CCSD(T) in a triple-zeta basis, and MP2 in that and a quadruple-zeta one, in PySCF, 4 runs (5 atoms): 18 to 62 s each on 4 vCPUs (AMD EPYC)."]}